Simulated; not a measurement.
{"series": "The size of Mn on a site of Hf in crystals with a gap, at the charge -1", "what_changes": "the host", "about": "These values are gathered from the members' own records, and the series may have further members that aren't given here. A pair of members is compared in the methods that have both. The methods disagree on it if two put it in opposite orders, each by more than any stated margin, and it's otherwise too close to tell if one is within that margin. Signs are counted likewise. A percentage is null where the mean size is within the margin. Agreement between methods doesn't show that they're right.", "quantities": [{"quantity": "the relaxation volume with the Fermi level tied to the valence band's edge, in Å³", "methods_and_checks": ["Plane-wave PAW DFT, from supercells' stresses, with each method on its own lattice. Against measurements, and as a share of their mean size, HSE06 missed the volumes of 12 dopants in Si, Ge, GaAs and diamond by 20% on average, the pressure shifts of 16 levels in Si, Ge, GaAs and InP by 19%, and the traceless dipoles of 6 defects in Si and diamond by 26%, with every clear sign right. Most of those levels' shifts are largely the band's own. No other host was checked, and so no oxide or nitride."], "members": [{"member": "monoclinic HfO2", "HSE06": -0.3, "DD-r²SCAN": 0.4, "r²SCAN": 0.2}, {"member": "polar Hf0.5Zr0.5O2 with its cations ordered", "HSE06": -1.8, "DD-r²SCAN": -1.8, "r²SCAN": -1.8}, {"member": "zircon-type HfSiO4", "HSE06": -3.5, "DD-r²SCAN": -3.7, "r²SCAN": -3.3}], "agreement": {"margin": 0.7, "all methods": {"on_each_member's_sign": {"agree": 2, "disagree": 0, "too_close_to_tell": 1}, "on_each_pair's_order": {"agree": 3, "disagree": 0}}, "DD-r²SCAN against HSE06": {"on_each_member's_sign": {"agree": 2, "disagree": 0, "too_close_to_tell": 1}, "on_each_pair's_order": {"agree": 3, "disagree": 0}, "mean_difference": 0.167, "mean_absolute_difference_as_percent_of_the_mean_size": 16.1, "mean_absolute_difference_in_changes_between_members_as_percent_of_their_mean_size": 28.1}, "r²SCAN against HSE06": {"on_each_member's_sign": {"agree": 2, "disagree": 0, "too_close_to_tell": 1}, "on_each_pair's_order": {"agree": 3, "disagree": 0}, "mean_difference": 0.233, "mean_absolute_difference_as_percent_of_the_mean_size": 12.5, "mean_absolute_difference_in_changes_between_members_as_percent_of_their_mean_size": 15.6}}}]}